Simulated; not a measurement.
{"material": "Pbca PdSe₂(001) on P2₁/c NdS₂(100)", "family": "junctions of semiconductors and insulators", "design": {"substrate": "NdS2", "film": "PdSe2", "fit": 1}, "method": "One abrupt interface between two stoichiometric slabs in vacuum, at 0 K, with the film strained to the substrate. Indices are on the axes of each space group's standard setting. Each crystal was relaxed beforehand in r²SCAN+rVV10 in VASP. The learned potential PET-MAD ranked its faces and endings, and with D3 chose the arrangement, and but for magnetic metals and some other magnets set the film's thinning and inner displacements and each slab's far face, which DFT holds as they are. r²SCAN+rVV10 in our DFT code (PAW, 480 eV, dipole correction) relaxed up to 6 Å on each side of the interface, and the same atoms of each slab alone, for up to three pairs of endings. The values are those of the pair with the highest work of separation less the cost of its two cuts, which is the potential's less what the bare slabs gain in DFT. Band edges are those of the unstrained bulk crystals in HSE06, plus any spin–orbit shift, lined up by the atoms' potentials in each slab's middle, and followed to the interface along any field there. The spin–orbit shifts of PdSe₂ are HSE06's own, on that build. They're how far the whole zone's edges move, against the mean potential, when the coupling is turned on. The spin–orbit shifts of NdS₂ are from r²SCAN in VASP.", "check_against_measurements": {"summary": "The valence offsets were compared with published measurements on 103 pairs, whatever face was measured, and the conduction offsets on 40, many of them derived from measured gaps. They were 0.91 and 0.93 eV off (root mean square). Half of the valence offsets were within 0.38 eV, but 19 missed by over 1 eV, and the worst by 3.9 eV. Sorted afterwards, those with a face that is said to be made neutral by a partly filled plane, or with a warning of a field, did no better than predicting no change, and those with a gap of over 6 eV were about 1.2 eV off. The work and the dipole are unchecked. About a fifth of the library was added after this comparison: most of its magnets, ordered alloys and semimetals, every crystal of over 24 atoms, and those with Pr, Nd or a noble gas.", "properties": {"valence offset": {"bar": "missed, with a mean error in a change of 0.92 eV, against a bar of 0.35 and 1.76 for predicting no change", "least_change_taken_as_resolved": "0.95 eV"}, "conduction offset": {"bar": "missed, with a mean error in a change of 0.70 eV, against a bar of 0.35 and 1.42 for predicting no change", "least_change_taken_as_resolved": "0.95 eV"}}}, "warnings": ["The 4f electrons of Nd are held in the core, as for a trivalent atom, by pslibrary's PAW files with an added f projector that was set by agreement with VASP.", "In real NdS₂, 4f levels can lie inside this gap, which may then be narrower, and neither code has them.", "Nothing tests how far the two crystals would react in time, or whether this interface could be grown. Other faces, endings or oxygen contents can give very different values."], "caution": "Some of these results are doubtful; see the notes after them.", "substrate": {"formula": "NdS2", "space_group": "P2_1/c", "lattice_lengths_A": [8.099, 4.035, 8.038], "face": "(100)", "cells_in_the_ending": 1, "outer_planes_before_relaxing": "S₂, Nd₂ at 0.7 Å, S₄ at 3.0 Å", "on_the_relaxed_bare_face": "each element's outermost atom lies at a depth of 0.0 Å for S and 0.8 Å for Nd", "hse06_gap_eV": 1.02, "r2scan_rvv10_gap_without_spin_orbit_coupling_eV": 0.57, "spin_orbit_coupling_included": true, "bare_ionisation_energy_eV": 6.01, "bare_electron_affinity_eV": 4.99}, "film": {"formula": "PdSe2", "space_group": "Pbca", "lattice_lengths_A": [5.777, 5.901, 7.745], "face": "(001)", "cells_in_the_ending": 1, "outer_planes_before_relaxing": "Se₂, Pd₂ at 0.7 Å, Se₂ at 1.4 Å", "on_the_relaxed_bare_face": "each element's outermost atom lies at a depth of 0.0 Å for Se and 0.8 Å for Pd", "note": "The lattice lengths are the unstrained crystal's, and the bare levels the strained film's.", "hse06_gap_eV": 0.6, "r2scan_rvv10_gap_without_spin_orbit_coupling_eV": 0.07, "spin_orbit_coupling_included": true, "bare_ionisation_energy_eV": 4.97, "bare_electron_affinity_eV": 4.37}, "fit": "2 cells of PdSe₂(001) on 2 of NdS₂(100), with [1-10] along [001], in 64.9 Å² and 144 atoms; the film is strained by −1.4% and −3.5% in the plane and +4.7% along its normal", "values": {"valence_offset_eV": 0.66, "conduction_offset_eV": 0.24, "work_of_separation_J_per_m2": 0.59, "shortest_distance_across_A": 3.29, "interface_dipole_eV": -0.38, "alignment": "staggered (type II), with the lower conduction edge in NdS₂ and the higher valence edge in PdSe₂"}, "standard_errors": {"valence_offset_eV": 0.2, "conduction_offset_eV": 0.2, "interface_dipole_eV": 0.2}, "definitions": {"valence_offset_eV": "The film's valence edge less the substrate's.", "conduction_offset_eV": "The film's conduction edge less the substrate's.", "work_of_separation_J_per_m2": "The energy to part the interface into two relaxed slabs, with the film still strained.", "shortest_distance_across_A": "The shortest distance between an atom of the substrate and one of the film.", "interface_dipole_eV": "How far joining raises the film's levels against the substrate's, from where a common vacuum level puts them.", "standard_errors": "Rough allowances for tied endings, a field in a slab, charge in r²SCAN's bands or a semimetal's gap on the k-mesh. They aren't statistical, and leave out the method's own error."}, "search": ["the learned potential PET-MAD, with D3's dispersion, relaxed 32 placings, and has a work of separation of 0.54 J/m² for this one", "NdS₂ ends, before relaxing and in one cell of its face, in S₂, Nd₂ at 0.7 Å, S₄ at 3.0 Å", "PdSe₂ ends, before relaxing and in one cell of its face, in Se₂, Pd₂ at 0.7 Å, Se₂ at 1.4 Å", "the potential has no spin, and was given La in place of Nd"], "other_endings": [], "bonding": "shortest distance across 3.29 Å (Pd–S, the film's atom first); contacts within 1.17 times their covalent radii and 0.7 Å of both atoms' shortest: Se–Nd 6.2 per nm² at 3.33–3.37 Å", "structure": {"cell_A": [[0.0, 8.038, 0.0], [-8.07, 0.0, 0.0], [0.0, 0.0, 60.48]], "symbols": "S S Nd Nd S S S S Nd Nd S S S S Nd Nd S S S S Nd Nd S S S S Nd Nd S S S S Nd Nd S S S S Nd Nd S S S S Nd Nd S S S S Nd Nd S S S S Nd Nd S S S S Nd Nd S S S S Nd Nd S S Se Se Pd Pd Se Se Se Se Pd Pd Se Se Se Se Pd Pd Se Se Se Se Pd Pd Se Se Se Se Pd Pd Se Se Se Se Pd Pd Se Se Se Se Pd Pd Se Se Se Se Pd Pd Se Se Se Se Pd Pd Se Se Se Se Pd Pd Se Se Se Se Pd Pd Se Se Se Se Pd Pd Se Se", "substrate_atoms": 72, "positions_from_the_learned_potential_A": [[-2.96, 1.01, 6.88], [-3.09, 5.04, 6.89], [-0.83, 2.97, 7.72], [-1.18, 6.99, 7.72], [-2.64, 3.16, 9.96], [-3.42, 7.18, 9.96], [-1.39, 4.87, 10.0], [-0.62, 0.85, 10.0], [-3.18, 5.05, 12.27], [-2.87, 1.04, 12.27], [-1.05, 7.02, 13.01], [-0.96, 3.01, 13.01], [-2.98, 1.0, 15.17], [-3.07, 5.02, 15.17], [-0.85, 2.97, 15.91], [-1.17, 6.99, 15.91], [-2.64, 3.15, 18.12], [-3.41, 7.17, 18.12], [-1.39, 4.88, 18.16], [-0.63, 0.86, 18.16], [-3.18, 5.06, 20.37], [-2.87, 1.04, 20.37], [-1.05, 7.03, 21.11], [-0.96, 3.01, 21.11], [-2.98, 1.01, 23.26], [-3.07, 5.02, 23.26], [-0.85, 2.98, 24.0], [-1.17, 6.99, 24.0], [-2.64, 3.16, 26.28], [-3.41, 7.18, 26.27], [-1.4, 4.87, 26.32], [-0.62, 0.85, 26.31], [-3.17, 5.06, 28.59], [-2.87, 1.04, 28.58], [-1.08, 7.02, 29.36], [-0.93, 2.97, 29.36], [-7.0, 1.01, 6.88], [-7.13, 5.04, 6.89], [-4.87, 2.97, 7.72], [-5.22, 6.99, 7.72], [-6.67, 3.16, 9.96], [-7.45, 7.18, 9.96], [-5.43, 4.87, 10.0], [-4.66, 0.85, 10.0], [-7.22, 5.05, 12.27], [-6.9, 1.04, 12.27], [-5.09, 7.02, 13.01], [-5.0, 3.01, 13.01], [-7.02, 1.0, 15.17], [-7.11, 5.02, 15.17], [-4.89, 2.97, 15.91], [-5.2, 6.99, 15.91], [-6.68, 3.15, 18.12], [-7.44, 7.17, 18.12], [-5.43, 4.88, 18.16], [-4.66, 0.86, 18.16], [-7.22, 5.06, 20.37], [-6.9, 1.04, 20.37], [-5.09, 7.03, 21.11], [-5.0, 3.01, 21.11], [-7.02, 1.01, 23.26], [-7.11, 5.02, 23.26], [-4.89, 2.98, 24.0], [-5.2, 6.99, 24.0], [-6.68, 3.16, 26.26], [-7.45, 7.18, 26.27], [-5.43, 4.87, 26.3], [-4.65, 0.85, 26.31], [-7.2, 5.05, 28.58], [-6.91, 1.04, 28.57], [-5.1, 7.0, 29.35], [-5.01, 3.02, 29.35], [-5.44, 3.49, 53.6], [-0.55, 2.63, 53.59], [-2.52, 1.5, 52.77], [-2.54, 5.54, 52.77], [-3.66, 3.53, 52.04], [-0.5, 4.4, 52.04], [-1.68, 1.5, 49.63], [-6.59, 2.37, 49.63], [-4.59, 3.49, 48.86], [-0.55, 3.49, 48.86], [-7.5, 5.47, 48.08], [-2.59, 4.6, 48.08], [-5.48, 3.46, 45.59], [-0.57, 2.59, 45.59], [-2.57, 1.48, 44.81], [-2.57, 5.49, 44.81], [-3.7, 3.51, 44.02], [-0.53, 4.38, 44.03], [-1.68, 1.5, 41.54], [-6.59, 2.37, 41.54], [-4.59, 3.49, 40.75], [-0.55, 3.49, 40.75], [-7.5, 5.47, 39.97], [-2.59, 4.6, 39.97], [-5.48, 3.46, 37.48], [-0.57, 2.59, 37.48], [-2.57, 1.48, 36.7], [-2.57, 5.49, 36.7], [-3.7, 3.5, 35.92], [-0.53, 4.37, 35.92], [-1.67, 1.47, 33.45], [-6.6, 2.36, 33.45], [-4.6, 3.47, 32.67], [-0.56, 3.47, 32.67], [-7.51, 5.46, 31.91], [-2.6, 4.58, 31.91], [-1.41, 7.51, 53.6], [-4.58, 6.65, 53.59], [-6.55, 5.51, 52.77], [-6.58, 1.52, 52.77], [-7.7, 7.55, 52.04], [-4.54, 0.38, 52.04], [-5.72, 5.51, 49.63], [-2.55, 6.38, 49.63], [-0.55, 7.51, 48.86], [-4.59, 7.51, 48.86], [-3.46, 1.45, 48.08], [-6.62, 0.58, 48.08], [-1.44, 7.48, 45.59], [-4.6, 6.61, 45.59], [-6.61, 5.5, 44.81], [-6.6, 1.48, 44.81], [-7.73, 7.53, 44.02], [-4.57, 0.36, 44.03], [-5.72, 5.52, 41.54], [-2.56, 6.39, 41.54], [-0.55, 7.51, 40.75], [-4.59, 7.51, 40.75], [-3.46, 1.45, 39.97], [-6.62, 0.58, 39.97], [-1.44, 7.48, 37.48], [-4.6, 6.61, 37.48], [-6.61, 5.5, 36.7], [-6.6, 1.48, 36.7], [-7.73, 7.52, 35.92], [-4.57, 0.35, 35.92], [-5.7, 5.5, 33.45], [-2.56, 6.39, 33.44], [-0.56, 7.49, 32.67], [-4.59, 7.49, 32.66], [-3.46, 1.44, 31.9], [-6.63, 0.57, 31.9]], "relaxed_positions_A": [[-2.96, 1.01, 6.88], [-3.09, 5.04, 6.89], [-0.83, 2.97, 7.72], [-1.18, 6.99, 7.72], [-2.64, 3.16, 9.96], [-3.42, 7.18, 9.96], [-1.39, 4.87, 10.0], [-0.62, 0.85, 10.0], [-3.18, 5.05, 12.27], [-2.87, 1.04, 12.27], [-1.05, 7.02, 13.01], [-0.96, 3.01, 13.01], [-2.98, 1.0, 15.17], [-3.07, 5.02, 15.17], [-0.85, 2.97, 15.91], [-1.17, 6.99, 15.91], [-2.64, 3.15, 18.12], [-3.41, 7.17, 18.12], [-1.39, 4.88, 18.16], [-0.63, 0.86, 18.16], [-3.18, 5.06, 20.37], [-2.87, 1.04, 20.37], [-1.05, 7.03, 21.11], [-0.96, 3.01, 21.11], [-2.98, 1.01, 23.26], [-3.07, 5.02, 23.26], [-0.85, 2.98, 24.0], [-1.17, 6.99, 24.0], [-2.65, 3.15, 26.23], [-3.4, 7.17, 26.23], [-1.39, 4.88, 26.28], [-0.62, 0.86, 26.27], [-3.19, 5.08, 28.48], [-2.84, 1.06, 28.48], [-1.09, 7.03, 29.28], [-0.91, 2.97, 29.28], [-7.0, 1.01, 6.88], [-7.13, 5.04, 6.89], [-4.87, 2.97, 7.72], [-5.22, 6.99, 7.72], [-6.67, 3.16, 9.96], [-7.45, 7.18, 9.96], [-5.43, 4.87, 10.0], [-4.66, 0.85, 10.0], [-7.22, 5.05, 12.27], [-6.9, 1.04, 12.27], [-5.09, 7.02, 13.01], [-5.0, 3.01, 13.01], [-7.02, 1.0, 15.17], [-7.11, 5.02, 15.17], [-4.89, 2.97, 15.91], [-5.2, 6.99, 15.91], [-6.68, 3.15, 18.12], [-7.44, 7.17, 18.12], [-5.43, 4.88, 18.16], [-4.66, 0.86, 18.16], [-7.22, 5.06, 20.37], [-6.9, 1.04, 20.37], [-5.09, 7.03, 21.11], [-5.0, 3.01, 21.11], [-7.02, 1.01, 23.26], [-7.11, 5.02, 23.26], [-4.89, 2.98, 24.0], [-5.2, 6.99, 24.0], [-6.68, 3.15, 26.22], [-7.44, 7.17, 26.22], [-5.43, 4.88, 26.26], [-4.65, 0.86, 26.27], [-7.23, 5.07, 28.47], [-6.88, 1.06, 28.47], [-5.1, 7.01, 29.27], [-5.01, 3.03, 29.27], [-5.45, 3.47, 53.48], [-0.56, 2.61, 53.48], [-2.53, 1.48, 52.65], [-2.56, 5.53, 52.65], [-3.68, 3.52, 51.92], [-0.51, 4.39, 51.92], [-1.7, 1.48, 49.52], [-6.6, 2.35, 49.52], [-4.6, 3.47, 48.75], [-0.57, 3.47, 48.75], [-7.51, 5.45, 47.96], [-2.6, 4.59, 47.96], [-5.49, 3.44, 45.47], [-0.58, 2.58, 45.47], [-2.58, 1.46, 44.69], [-2.58, 5.48, 44.69], [-3.71, 3.5, 43.9], [-0.55, 4.36, 43.91], [-1.69, 1.49, 41.42], [-6.6, 2.36, 41.42], [-4.6, 3.47, 40.64], [-0.57, 3.47, 40.64], [-7.51, 5.45, 39.85], [-2.6, 4.59, 39.85], [-5.49, 3.44, 37.36], [-0.58, 2.58, 37.36], [-2.58, 1.46, 36.58], [-2.58, 5.48, 36.58], [-3.7, 3.49, 35.8], [-0.54, 4.36, 35.8], [-1.66, 1.48, 33.32], [-6.6, 2.38, 33.31], [-4.6, 3.48, 32.52], [-0.55, 3.47, 32.52], [-7.51, 5.46, 31.76], [-2.61, 4.59, 31.76], [-1.42, 7.49, 53.48], [-4.59, 6.63, 53.48], [-6.56, 5.5, 52.65], [-6.59, 1.51, 52.65], [-7.71, 7.54, 51.92], [-4.55, 0.37, 51.92], [-5.73, 5.5, 49.52], [-2.57, 6.37, 49.52], [-0.57, 7.49, 48.75], [-4.6, 7.49, 48.75], [-3.48, 1.44, 47.96], [-6.64, 0.57, 47.96], [-1.45, 7.46, 45.47], [-4.62, 6.59, 45.47], [-6.62, 5.48, 44.69], [-6.62, 1.46, 44.69], [-7.74, 7.52, 43.9], [-4.58, 0.35, 43.91], [-5.73, 5.51, 41.42], [-2.57, 6.38, 41.42], [-0.57, 7.49, 40.64], [-4.6, 7.49, 40.64], [-3.48, 1.44, 39.85], [-6.64, 0.57, 39.85], [-1.45, 7.46, 37.36], [-4.62, 6.59, 37.36], [-6.62, 5.48, 36.58], [-6.62, 1.46, 36.58], [-7.74, 7.51, 35.8], [-4.58, 0.35, 35.8], [-5.7, 5.5, 33.3], [-2.56, 6.39, 33.3], [-0.56, 7.5, 32.52], [-4.58, 7.49, 32.51], [-3.46, 1.44, 31.76], [-6.64, 0.58, 31.76]], "largest_force_eV_per_A": 0.033}, "notes_on_the_results": {"warnings": ["In r²SCAN's narrower gaps the two crystals' bands overlap, so charge that passes between them may make the offsets too small.", "The comparison with measurements had no search of the whole zone, and took every spin–orbit shift from r²SCAN, so it doesn't test how the edges of PdSe₂ are found here."]}, "run_times": ["structure search with the learned potential PET-MAD and D3 (144 atoms): 150 s on 16 vCPUs (Intel Xeon).", "r²SCAN+rVV10 potentials and edges of a bulk crystal in our DFT code, 2 runs (12 atoms): 7 to 9 s each on 16 vCPUs (AMD EPYC).", "HSE06 band edges of a bulk crystal in our DFT code (12 atoms): 29 s on 16 vCPUs (AMD EPYC).", "HSE06 band edges of a bulk crystal in our DFT code (12 atoms): 19 s on 16 vCPUs (AMD EPYC).", "r²SCAN+rVV10 relaxation of a slab in our DFT code, 3 runs (72 to 144 atoms): 92 to 699 s each on 16 vCPUs (Intel Xeon).", "r²SCAN+rVV10 single point of a slab in our DFT code, 3 runs (72 to 144 atoms): 72 to 864 s each on 16 vCPUs (Intel Xeon).", "HSE06 band edges of NdS₂, at listed points and over the zone, in our DFT code (12 atoms): 14 s on 16 vCPUs (AMD EPYC).", "HSE06 band edges of PdSe₂, at listed points and over the zone, in our DFT code (12 atoms): 21 s on 16 vCPUs (AMD EPYC).", "HSE06 band edges of PdSe₂ over the zone, without and with spin–orbit coupling, each started from r²SCAN, in our DFT code (12 atoms): 339 s on 16 vCPUs (Intel Xeon)."]}